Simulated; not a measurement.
{"formula": "FrLuF4", "space_group": "C2/c", "property": "effective masses", "method": {"name": "r²SCAN without spin–orbit coupling or phonons, as the bare bands' conductivity masses, averaged over each edge's carriers at 300 K", "program": "The DFT code and BoltzTraP2 26.3.1"}, "notes": ["A carrier's mass is the harmonic mean over directions.", "The distance to the next band is the least at one k-point, among the states within 0.1 eV of the edge.", "Spin–orbit coupling on its heavy atoms can change the masses markedly.", "r²SCAN puts lutetium's filled 4f level too high, so it may form the valence top here or mix into it, where a real crystal's doesn't.", "Values are capped at 50 mₑ. A heavier mass is only rough, and the interpolation's noise can make it far too light.", "Coordinates of k are in the reciprocal axes of the conventional cell.", "The remaining notes are on the crystal's structure and ground state.", "Nearly all the compounds of Fr from which the hull is built are copies of like elements' compounds, so a missing competing phase is likelier than usual.", "r²SCAN puts Lu's filled 4f levels above fluorine's 2p band, so a fluoride's gap can be too narrow in r²SCAN. In our tests two Lu fluorides' gaps lay 1.2 to 1.3 eV under those with Y in place of Lu, against 0.2 to 0.3 in HSE06.", "The gap of a halide in r²SCAN is typically 25 to 35% too narrow, by our tests.", "With spin–orbit coupling a gap in r²SCAN is usually too narrow, so it needn't be nearer the real one than the gap without."], "caution": "Some of these results are doubtful; see the notes after them.", "structure": {"cell": {"a": 8.771, "b": 12.803, "c": 5.651, "beta": 123.09}, "sites": [["Fr", "4e", 0, 0.1414, 0.25], ["Lu", "4e", 0, 0.5833, 0.25], ["F", "8f", 0.1502, 0.307, 0.6996], ["F", "8f", 0.1643, 0.4636, 0.1865]], "relaxed_in": "r²SCAN", "starting_structure": "a guess, made by putting other elements into another crystal's structure, with its cell estimated from like compounds, by learned potentials and a fit to DFT's volumes"}, "values": {"electron_mass_mₑ": 0.5, "electron_masses_by_direction_mₑ": {"at 3° from c": 0.46, "along b": 0.49, "at 3° from the normal to the bc plane": 0.57}, "electron_density_of_states_mass_mₑ": 0.5, "effective_density_of_conduction_states_at_300_K_per_cm3": 8.9e+18, "conduction_bottom_at": "Γ", "distance_to_the_next_conduction_band_eV": 1.59, "hole_mass_mₑ": 21, "hole_masses_by_direction_mₑ": {"at 2° from a": 9.5, "at 2° from the normal to the ab plane": 43, "along b": "over 50"}, "hole_density_of_states_mass_mₑ": 22, "effective_density_of_valence_states_at_300_K_per_cm3": 2.5e+21, "valence_top_at": "zone-boundary point k = (0, 1, 0)", "distance_to_the_next_valence_band_eV": 0.0}, "ground_state": {"method": "r²SCAN", "program": "dft", "energy_above_hull_meV_per_atom": 72, "magnetic_order": "none"}, "notes_on_the_results": {"notes": ["Holes, whose edge lies at the zone-boundary point k = (0, 1, 0): 9.47 mₑ at 2° from a, 42.7 at 2° from the normal to the ab plane and 92 along b, with a harmonic mean of 21.5. Their density-of-states mass, with all bands and valleys, is 21.7 mₑ. At the edge's own wavevector, the next band lies 0.08 eV lower. Among the states within 0.1 eV of the edge, that vertical distance falls to zero."], "on_the_method": {"known_error": "We have no test on bands as narrow as its holes', whose masses depend strongly on the functional, and whose real carriers often hop as small polarons, while in our tests the electrons' masses of 12 semiconductors were 8% off HSE06's."}}, "run_times": {"this_property": ["r²SCAN single point with band energies, 5 runs (12 atoms, 36 k-points): from 15 s (bands at 69 k-points) to 29 s (bands at 320 k-points) on 16 vCPUs (Intel Xeon), summing to 2.0 min.", "BoltzTraP2, band interpolation and Boltzmann transport (12 atoms, 13 bands, 458 irreducible k-points): 12 s on 4 vCPUs (AMD EPYC).", "Together these used 34 vCPU-minutes."]}}